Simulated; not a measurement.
{"material": "I-42d ZnSnP₂(100) on Pmc2₁ AlInN₂(100) [wurtzite (11-20)]", "family": "junctions of semiconductors and insulators", "design": {"substrate": "AlInN2", "film": "ZnSnP2", "fit": 1}, "method": "One abrupt interface between two stoichiometric slabs in vacuum, at 0 K, with the film strained to the substrate. Indices are on the axes of each space group's standard setting. Each crystal was relaxed beforehand in r²SCAN+rVV10 in VASP. The learned potential PET-MAD ranked its faces and endings, and with D3 chose the arrangement, and but for magnetic metals and some other magnets set the film's thinning and inner displacements and each slab's far face, which DFT holds as they are. r²SCAN+rVV10 in our DFT code (PAW, 480 eV, dipole correction) relaxed up to 6 Å on each side of the interface, and the same atoms of each slab alone, for up to three pairs of endings. The values are those of the pair with the highest work of separation less the cost of its two cuts, which is the potential's less what the bare slabs gain in DFT. Band edges are those of the unstrained bulk crystals in HSE06, plus any spin–orbit shift from r²SCAN in VASP, lined up by the atoms' potentials in each slab's middle, and followed to the interface along any field there.", "check_against_measurements": {"summary": "The valence offsets were compared with published measurements on 103 pairs, whatever face was measured, and the conduction offsets on 40, many of them derived from measured gaps. They were 0.91 and 0.93 eV off (root mean square). Half of the valence offsets were within 0.38 eV, but 19 missed by over 1 eV, and the worst by 3.9 eV. Sorted afterwards, those with a face that is said to be made neutral by a partly filled plane, or with a warning of a field, did no better than predicting no change, and those with a gap of over 6 eV were about 1.2 eV off. The work and the dipole are unchecked. About a fifth of the library was added after this comparison: most of its magnets, ordered alloys and semimetals, every crystal of over 24 atoms, and those with Pr, Nd or a noble gas.", "properties": {"valence offset": {"bar": "missed, with a mean error in a change of 0.92 eV, against a bar of 0.35 and 1.76 for predicting no change", "least_change_taken_as_resolved": "0.95 eV"}, "conduction offset": {"bar": "missed, with a mean error in a change of 0.70 eV, against a bar of 0.35 and 1.42 for predicting no change", "least_change_taken_as_resolved": "0.95 eV"}}}, "warnings": ["Under this face, AlInN₂'s ordered cell has planes with unlike shares of In and Al, where a random alloy's are alike. So its bare levels and the values belong to this ordering and ending, and needn't be the alloy's.", "AlInN₂ is a small ordered cell, which stands for a crystal whose mixed atoms are usually disordered. Its gap and band edges may differ from a random one's by a few tenths of an eV.", "Nothing tests how far the two crystals would react in time, or whether this interface could be grown. Other faces, endings or oxygen contents can give very different values."], "caution": "Some of these results are doubtful; see the notes after them.", "substrate": {"formula": "AlInN2", "space_group": "Pmc2_1", "lattice_lengths_A": [3.288, 5.762, 5.368], "face": "(100)", "cells_in_the_ending": 1, "outer_planes_before_relaxing": "In₂N₂, Al₂N₂ at 1.6 Å", "on_the_relaxed_bare_face": "each element's outermost atom lies at a depth of 0.0 Å for N, 0.0 Å for In and 1.6 Å for Al", "hse06_gap_eV": 2.51, "r2scan_rvv10_gap_without_spin_orbit_coupling_eV": 1.75, "spin_orbit_coupling_included": true, "bare_ionisation_energy_eV": 5.72, "bare_electron_affinity_eV": 3.2}, "film": {"formula": "ZnSnP2", "space_group": "I-42d", "lattice_lengths_A": [5.631, 5.631, 11.285], "face": "(100)", "cells_in_the_ending": 1, "outer_planes_before_relaxing": "P₂, Zn₂Sn₂ at 1.5 Å, P₄ at 2.9 Å (the cut goes through a plane of P₄, and leaves it partly filled, with P₂)", "on_the_relaxed_bare_face": "each element's outermost atom lies at a depth of 0.0 Å for P, 1.4 Å for Sn and 1.6 Å for Zn", "note": "The lattice lengths are the unstrained crystal's, and the bare levels the strained film's.", "hse06_gap_eV": 1.72, "r2scan_rvv10_gap_without_spin_orbit_coupling_eV": 1.29, "spin_orbit_coupling_included": true, "bare_ionisation_energy_eV": 5.55, "bare_electron_affinity_eV": 3.84}, "fit": "1 cell of ZnSnP₂(100) on 2 of AlInN₂(100), with [010] along [001], in 61.9 Å² and 160 atoms; the film is strained by +2.1% and −4.7% in the plane and +1.5% along its normal", "values": {"valence_offset_eV": 1.39, "conduction_offset_eV": 0.59, "work_of_separation_J_per_m2": 1.33, "shortest_distance_across_A": 1.74, "interface_dipole_eV": 1.23, "alignment": "staggered (type II), with the lower conduction edge in AlInN₂ and the higher valence edge in ZnSnP₂"}, "standard_errors": {}, "definitions": {"valence_offset_eV": "The film's valence edge less the substrate's.", "conduction_offset_eV": "The film's conduction edge less the substrate's.", "work_of_separation_J_per_m2": "The energy to part the interface into two relaxed slabs, with the film still strained.", "shortest_distance_across_A": "The shortest distance between an atom of the substrate and one of the film.", "interface_dipole_eV": "How far joining raises the film's levels against the substrate's, from where a common vacuum level puts them."}, "search": ["the learned potential PET-MAD, with D3's dispersion, relaxed 32 placings of 2 pairs of endings, and has a work of separation of 1.47 J/m² for this one", "AlInN₂ ends, before relaxing and in one cell of its face, in In₂N₂, Al₂N₂ at 1.6 Å", "ZnSnP₂ ends, before relaxing and in one cell of its face, in P₂, Zn₂Sn₂ at 1.5 Å, P₄ at 2.9 Å (the cut goes through a plane of P₄, and leaves it partly filled, with P₂)", "AlInN₂'s indices are on its ordered cell's axes, and its (100) is the (11-20) face of its parent wurtzite"], "other_endings": ["in the same DFT with AlInN₂ ending in Al₂N₂, In₂N₂ at 1.6 Å, which ranks 0.25 J/m² behind: valence offset +1.64 eV, conduction offset +0.84 eV, dipole +0.40 eV and work of separation 1.08 J/m², with a bare ionisation energy of 6.79 eV for AlInN₂ and P–N nearest across (its joined cell's furthest atom, of P, moved 1.61 Å; less sure, for a rearranged joined cell and the start of a reaction or of mixing)"], "bonding": "shortest distance across 1.74 Å (P–N, the film's atom first); contacts within 1.17 times their covalent radii and 0.7 Å of both atoms' shortest: P–N 3.2 per nm² at 1.74–1.76 Å, Zn–N 3.2 per nm² at 2.03–2.08 Å, Sn–In 3.2 per nm² at 3.11–3.17 Å", "structure": {"cell_A": [[5.368, 0.0, 0.0], [0.0, 11.524, 0.0], [0.0, 0.0, 56.0]], "symbols": "Al Al N N In In N N Al Al N N In In N N Al Al N N In In N N Al Al N N In In N N Al Al N N In In N N Al Al N N In In N N Al Al N N In In N N Al Al N N In In N N Al Al N N In In N N Al Al N N In In N N Al Al N N In In N N Al Al N N In In N N P P Zn Zn Sn Sn P P P P Zn Zn Sn Sn P P P P Zn Zn Sn Sn P P P P Zn Zn Sn Sn P P P P Zn Zn Sn Sn P P P P Zn Zn Sn Sn P P P P Zn Zn Sn Sn P P P P Zn Zn Sn Sn P P", "substrate_atoms": 96, "positions_from_the_learned_potential_A": [[2.76, 3.59, 7.35], [0.07, 2.18, 7.35], [4.51, 3.67, 7.04], [1.82, 2.1, 7.04], [5.34, 4.79, 8.63], [2.66, 0.98, 8.62], [2.15, 4.67, 8.75], [4.83, 1.09, 8.75], [2.7, 3.79, 10.38], [0.02, 1.97, 10.38], [4.59, 3.68, 10.33], [1.9, 2.08, 10.34], [0.0, 4.75, 12.0], [2.69, 1.01, 12.0], [2.19, 4.67, 12.0], [4.87, 1.09, 12.0], [2.7, 3.81, 13.64], [0.01, 1.96, 13.64], [4.57, 3.65, 13.64], [1.89, 2.11, 13.64], [0.0, 4.75, 15.28], [2.69, 1.01, 15.28], [2.19, 4.67, 15.28], [4.87, 1.09, 15.28], [2.7, 3.81, 16.93], [0.01, 1.96, 16.93], [4.57, 3.65, 16.93], [1.89, 2.11, 16.93], [0.0, 4.75, 18.57], [2.69, 1.01, 18.57], [2.19, 4.67, 18.57], [4.87, 1.09, 18.57], [2.7, 3.81, 20.22], [0.01, 1.96, 20.22], [4.57, 3.65, 20.22], [1.89, 2.11, 20.22], [0.01, 4.72, 21.85], [2.67, 1.04, 21.88], [2.18, 4.65, 21.86], [4.86, 1.11, 21.89], [2.73, 3.79, 23.45], [5.35, 1.89, 23.58], [4.6, 3.61, 23.53], [1.87, 2.11, 23.63], [0.03, 4.68, 25.17], [2.61, 0.95, 25.26], [2.23, 4.87, 24.97], [4.78, 0.91, 25.2], [2.76, 9.35, 7.35], [0.07, 7.94, 7.35], [4.51, 9.43, 7.04], [1.82, 7.86, 7.04], [5.34, 10.55, 8.63], [2.66, 6.74, 8.62], [2.15, 10.43, 8.75], [4.83, 6.86, 8.75], [2.7, 9.56, 10.38], [0.02, 7.73, 10.38], [4.59, 9.44, 10.33], [1.9, 7.85, 10.34], [0.0, 10.51, 12.0], [2.69, 6.78, 12.0], [2.19, 10.43, 12.0], [4.87, 6.86, 12.0], [2.7, 9.57, 13.64], [0.01, 7.72, 13.64], [4.57, 9.41, 13.64], [1.89, 7.87, 13.64], [0.0, 10.51, 15.28], [2.69, 6.78, 15.28], [2.19, 10.43, 15.28], [4.87, 6.86, 15.28], [2.7, 9.57, 16.93], [0.01, 7.72, 16.93], [4.57, 9.41, 16.93], [1.89, 7.87, 16.93], [0.0, 10.51, 18.57], [2.69, 6.78, 18.57], [2.19, 10.43, 18.57], [4.87, 6.86, 18.57], [2.7, 9.57, 20.22], [0.01, 7.72, 20.22], [4.57, 9.41, 20.22], [1.89, 7.87, 20.22], [5.35, 10.55, 21.84], [2.68, 6.75, 21.83], [2.16, 10.48, 21.86], [4.85, 6.81, 21.79], [2.67, 9.6, 23.46], [5.36, 7.76, 23.31], [4.54, 9.43, 23.47], [1.86, 7.92, 23.42], [5.29, 10.3, 25.25], [2.58, 7.05, 25.2], [2.16, 10.36, 25.21], [4.83, 6.87, 24.9], [4.02, 11.29, 48.96], [0.14, 1.4, 48.93], [4.91, 3.03, 47.34], [1.41, 7.08, 47.07], [5.05, 9.22, 47.55], [2.04, 0.53, 47.45], [0.52, 5.01, 46.32], [3.23, 8.07, 46.07], [3.3, 2.14, 45.97], [0.65, 10.75, 45.81], [1.95, 9.35, 44.55], [4.62, 0.69, 44.61], [1.88, 3.63, 44.61], [4.55, 6.48, 44.65], [3.27, 10.79, 43.3], [0.44, 2.15, 43.18], [0.72, 7.91, 43.18], [3.26, 5.03, 43.06], [4.61, 3.59, 41.75], [1.92, 6.46, 41.75], [4.61, 9.34, 41.75], [1.92, 0.71, 41.75], [0.58, 5.03, 40.44], [3.13, 7.91, 40.32], [3.4, 2.14, 40.32], [0.58, 10.79, 40.21], [1.92, 9.36, 38.89], [4.61, 0.7, 38.89], [1.92, 3.58, 38.9], [4.6, 6.47, 38.9], [3.27, 10.79, 37.58], [0.44, 2.15, 37.47], [0.72, 7.91, 37.47], [3.26, 5.03, 37.35], [4.61, 3.59, 36.04], [1.92, 6.46, 36.04], [4.61, 9.34, 36.04], [1.92, 0.71, 36.04], [0.58, 5.03, 34.73], [3.13, 7.91, 34.61], [3.4, 2.14, 34.61], [0.58, 10.79, 34.49], [1.92, 9.36, 33.18], [4.61, 0.7, 33.18], [1.92, 3.58, 33.18], [4.6, 6.47, 33.18], [3.27, 10.79, 31.87], [0.48, 2.1, 31.76], [0.64, 7.98, 31.74], [3.23, 5.07, 31.64], [4.57, 3.56, 30.46], [1.85, 6.55, 30.39], [4.61, 9.46, 30.22], [1.96, 0.65, 30.29], [0.59, 4.96, 29.22], [2.91, 8.16, 28.89], [3.51, 2.07, 28.94], [0.62, 10.9, 28.52], [2.17, 9.63, 27.1], [5.0, 1.22, 27.19], [1.56, 3.08, 27.73], [4.32, 6.33, 27.96], [0.2, 7.69, 26.23], [3.15, 4.47, 26.39]], "relaxed_positions_A": [[2.76, 3.59, 7.35], [0.07, 2.18, 7.35], [4.51, 3.67, 7.04], [1.82, 2.1, 7.04], [5.34, 4.79, 8.63], [2.66, 0.98, 8.62], [2.15, 4.67, 8.75], [4.83, 1.09, 8.75], [2.7, 3.79, 10.38], [0.02, 1.97, 10.38], [4.59, 3.68, 10.33], [1.9, 2.08, 10.34], [0.0, 4.75, 12.0], [2.69, 1.01, 12.0], [2.19, 4.67, 12.0], [4.87, 1.09, 12.0], [2.7, 3.81, 13.64], [0.01, 1.96, 13.64], [4.57, 3.65, 13.64], [1.89, 2.11, 13.64], [0.0, 4.75, 15.28], [2.69, 1.01, 15.28], [2.19, 4.67, 15.28], [4.87, 1.09, 15.28], [2.7, 3.81, 16.93], [0.01, 1.96, 16.93], [4.57, 3.65, 16.93], [1.89, 2.11, 16.93], [0.0, 4.75, 18.57], [2.69, 1.01, 18.57], [2.19, 4.67, 18.57], [4.87, 1.09, 18.57], [2.7, 3.81, 20.22], [0.01, 1.96, 20.22], [4.57, 3.65, 20.22], [1.89, 2.11, 20.22], [0.01, 4.71, 21.88], [2.68, 1.03, 21.9], [2.19, 4.66, 21.84], [4.86, 1.11, 21.88], [2.74, 3.79, 23.43], [5.36, 1.88, 23.59], [4.61, 3.6, 23.53], [1.88, 2.11, 23.6], [0.05, 4.64, 25.24], [2.62, 1.06, 25.33], [2.25, 4.87, 24.92], [4.8, 0.91, 25.19], [2.76, 9.35, 7.35], [0.07, 7.94, 7.35], [4.51, 9.43, 7.04], [1.82, 7.86, 7.04], [5.34, 10.55, 8.63], [2.66, 6.74, 8.62], [2.15, 10.43, 8.75], [4.83, 6.86, 8.75], [2.7, 9.56, 10.38], [0.02, 7.73, 10.38], [4.59, 9.44, 10.33], [1.9, 7.85, 10.34], [0.0, 10.51, 12.0], [2.69, 6.78, 12.0], [2.19, 10.43, 12.0], [4.87, 6.86, 12.0], [2.7, 9.57, 13.64], [0.01, 7.72, 13.64], [4.57, 9.41, 13.64], [1.89, 7.87, 13.64], [0.0, 10.51, 15.28], [2.69, 6.78, 15.28], [2.19, 10.43, 15.28], [4.87, 6.86, 15.28], [2.7, 9.57, 16.93], [0.01, 7.72, 16.93], [4.57, 9.41, 16.93], [1.89, 7.87, 16.93], [0.0, 10.51, 18.57], [2.69, 6.78, 18.57], [2.19, 10.43, 18.57], [4.87, 6.86, 18.57], [2.7, 9.57, 20.22], [0.01, 7.72, 20.22], [4.57, 9.41, 20.22], [1.89, 7.87, 20.22], [5.36, 10.54, 21.86], [2.69, 6.77, 21.86], [2.17, 10.46, 21.86], [4.86, 6.81, 21.79], [2.68, 9.62, 23.51], [5.37, 7.76, 23.33], [4.54, 9.42, 23.48], [1.87, 7.93, 23.45], [5.3, 10.32, 25.27], [2.59, 7.01, 25.24], [2.16, 10.42, 25.23], [4.82, 6.85, 24.89], [3.85, 11.33, 48.96], [-0.03, 1.45, 48.92], [4.74, 3.08, 47.34], [1.24, 7.13, 47.06], [4.88, 9.26, 47.55], [1.87, 0.58, 47.45], [0.35, 5.06, 46.31], [3.06, 8.12, 46.06], [3.13, 2.18, 45.97], [0.48, 10.8, 45.81], [1.78, 9.4, 44.54], [4.45, 0.74, 44.61], [1.71, 3.68, 44.61], [4.39, 6.52, 44.65], [3.1, 10.84, 43.29], [0.27, 2.2, 43.17], [0.55, 7.95, 43.17], [3.09, 5.08, 43.06], [4.44, 3.64, 41.75], [1.75, 6.51, 41.75], [4.44, 9.39, 41.75], [1.75, 0.76, 41.75], [0.41, 5.08, 40.43], [2.96, 7.96, 40.32], [3.23, 2.19, 40.32], [0.41, 10.84, 40.2], [1.75, 9.4, 38.89], [4.44, 0.75, 38.89], [1.75, 3.63, 38.89], [4.44, 6.52, 38.89], [3.1, 10.84, 37.58], [0.27, 2.2, 37.46], [0.55, 7.95, 37.46], [3.09, 5.08, 37.34], [4.44, 3.64, 36.03], [1.75, 6.51, 36.03], [4.44, 9.39, 36.04], [1.75, 0.76, 36.04], [0.41, 5.08, 34.72], [2.96, 7.96, 34.6], [3.23, 2.19, 34.61], [0.41, 10.84, 34.49], [1.75, 9.4, 33.18], [4.44, 0.75, 33.18], [1.75, 3.63, 33.18], [4.44, 6.52, 33.18], [3.1, 10.84, 31.87], [0.31, 2.13, 31.76], [0.49, 8.04, 31.75], [3.05, 5.12, 31.64], [4.37, 3.58, 30.48], [1.71, 6.64, 30.37], [4.46, 9.48, 30.22], [1.81, 0.73, 30.27], [0.39, 5.03, 29.32], [2.82, 8.15, 28.84], [3.28, 2.19, 28.88], [0.48, 10.9, 28.55], [2.11, 9.69, 27.12], [4.87, 1.24, 27.25], [1.21, 3.2, 27.75], [4.17, 6.25, 27.89], [0.21, 7.66, 26.26], [3.05, 4.21, 26.31]], "largest_force_eV_per_A": 0.035}, "notes_on_the_results": {"known_limit": "Our DFT code often warns that a k-mesh, which is shifted off Γ, lacks the crystal's symmetry. For 107 bulk crystals with that warning, the HSE06 gaps were within 0.1 eV of VASP's. Its effect on the slabs is untested. ", "warnings": ["ZnSnP₂'s bare levels, and so the dipole, are those of its partly filled plane, and may be far from a real surface's. So may the line-up, where the crystals hardly bond.", "The joined cell has next to no gap in r²SCAN, so the offsets depend on how the states there are filled."]}, "run_times": ["structure search with the learned potential PET-MAD and D3 (160 atoms): 437 s on 16 vCPUs (AMD EPYC).", "r²SCAN+rVV10 potentials and edges of a bulk crystal in our DFT code, 2 runs (8 atoms): 5 to 7 s each on 16 vCPUs (AMD EPYC).", "HSE06 band edges of a bulk crystal in our DFT code, 2 runs (8 atoms): 9 s each on 16 vCPUs (AMD EPYC).", "r²SCAN+rVV10 relaxation of a slab in our DFT code, 5 runs (64 to 160 atoms): 97 to 888 s each on 16 vCPUs (Intel Xeon).", "r²SCAN+rVV10 single point of a slab in our DFT code, 5 runs (64 to 160 atoms): 38 to 252 s each on 16 vCPUs (Intel Xeon)."]}